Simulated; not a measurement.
{"formula": "Sr2C3", "space_group": "Fdd2", "property": "Raman spectrum", "method": {"name": "harmonic modes at Γ, from force constants, Born charges and Raman tensors by perturbation theory in r²SCAN, with Placzek's formula for a powder's areas at 532 nm and 300 K, off resonance", "program": "The DFT code, with our own scripts for the modes, their symmetries and their areas", "known_error": "In our tests on 40 insulators, half of 110 measured Raman lines were met within 1.4%, and nine in ten within 7%; the line of largest area was the one that is measured strongest in 8 of 10 crystals (whose spectra we took from memory), and no efficiency was set against a measured one."}, "notes": ["Strongest means of largest area. Widths aren't calculated, and a narrow line may stand taller.", "Only a few kinds of bond are examined in naming a mode's motion, so it may also stretch others.", "Stability away from Γ wasn't calculated.", "The remaining notes are on the crystal's structure and ground state.", "The gap in r²SCAN is typically 20 to 30% too narrow, by our tests."], "caution": "Some of these results are doubtful; see the notes after them.", "values": {"lines_allowed_by_symmetry": 27, "strongest_line_cm-1": 143, "strongest_line_percent_of_area": 23, "strongest_line_efficiency_1e-9_per_cm_per_sr": 1200, "total_efficiency_1e-9_per_cm_per_sr": 5200, "lines": [{"frequency_cm-1": 29, "symmetry": "A2", "area_percent_of_strongest": null, "kinetic_energy_and_motion": "Sr 84%, C 16%"}, {"frequency_cm-1": 99, "symmetry": "B2", "area_percent_of_strongest": 1, "kinetic_energy_and_motion": "Sr 93%"}, {"frequency_cm-1": 107, "symmetry": "B1", "area_percent_of_strongest": 17, "kinetic_energy_and_motion": "Sr 90%"}, {"frequency_cm-1": 120, "symmetry": "B2", "area_percent_of_strongest": "<1", "kinetic_energy_and_motion": "Sr 91%"}, {"frequency_cm-1": 132, "symmetry": "A1", "area_percent_of_strongest": 15, "kinetic_energy_and_motion": "Sr 100%"}, {"frequency_cm-1": 135, "symmetry": "B1", "area_percent_of_strongest": "<1", "kinetic_energy_and_motion": "Sr 98%"}, {"frequency_cm-1": 143, "symmetry": "A1", "area_percent_of_strongest": 100, "kinetic_energy_and_motion": "Sr 97%"}, {"frequency_cm-1": 151, "symmetry": "A2", "area_percent_of_strongest": "<1", "kinetic_energy_and_motion": "Sr 97%"}, {"frequency_cm-1": 162, "symmetry": "A2", "area_percent_of_strongest": 8, "kinetic_energy_and_motion": "Sr 99%"}, {"frequency_cm-1": 212, "symmetry": "B1", "area_percent_of_strongest": 11, "kinetic_energy_and_motion": "C 85%; shifts C₃ groups"}, {"frequency_cm-1": 223, "symmetry": "B2", "area_percent_of_strongest": 11, "kinetic_energy_and_motion": "C 92%"}, {"frequency_cm-1": 237, "symmetry": "B1", "area_percent_of_strongest": 21, "kinetic_energy_and_motion": "C 88%; turns C₃ groups"}, {"frequency_cm-1": 242, "symmetry": "B2", "area_percent_of_strongest": 4, "kinetic_energy_and_motion": "C 91%; shifts C₃ groups"}, {"frequency_cm-1": 252, "symmetry": "A2", "area_percent_of_strongest": "<1", "kinetic_energy_and_motion": "C 83%, Sr 17%; shifts C₃ groups"}, {"frequency_cm-1": 253, "symmetry": "A1", "area_percent_of_strongest": 75, "kinetic_energy_and_motion": "C 90%"}, {"frequency_cm-1": 274, "symmetry": "A1", "area_percent_of_strongest": 90, "kinetic_energy_and_motion": "C 91%; turns C₃ groups"}, {"frequency_cm-1": 275, "symmetry": "B2", "area_percent_of_strongest": 27, "kinetic_energy_and_motion": "C 85%; shifts C₃ groups"}, {"frequency_cm-1": 322, "symmetry": "B1", "area_percent_of_strongest": 5, "kinetic_energy_and_motion": "C 98%; shifts C₃ groups"}, {"frequency_cm-1": 340, "symmetry": "A2", "area_percent_of_strongest": 5, "kinetic_energy_and_motion": "C 97%; turns C₃ groups"}, {"frequency_cm-1": 629, "symmetry": "B2", "area_percent_of_strongest": 7, "kinetic_energy_and_motion": "C 100%; bends C₃ groups"}, {"frequency_cm-1": 632, "symmetry": "B1", "area_percent_of_strongest": "<1", "kinetic_energy_and_motion": "C 100%; bends C₃ groups"}, {"frequency_cm-1": 653, "symmetry": "A2", "area_percent_of_strongest": "<1", "kinetic_energy_and_motion": "C 99%; bends C₃ groups"}, {"frequency_cm-1": 653, "symmetry": "A1", "area_percent_of_strongest": 2, "kinetic_energy_and_motion": "C 99%; bends C₃ groups"}, {"frequency_cm-1": 1165, "symmetry": "A1", "area_percent_of_strongest": 24, "kinetic_energy_and_motion": "C 100%; stretches C–C symmetrically"}, {"frequency_cm-1": 1165, "symmetry": "A2", "area_percent_of_strongest": 13, "kinetic_energy_and_motion": "C 100%; stretches C–C symmetrically"}, {"frequency_cm-1": 1685, "symmetry": "B2", "area_percent_of_strongest": "<1", "kinetic_energy_and_motion": "C 100%; stretches C–C antisymmetrically"}, {"frequency_cm-1": 1699, "symmetry": "B1", "area_percent_of_strongest": "<1", "kinetic_energy_and_motion": "C 100%; stretches C–C antisymmetrically"}], "optical_modes_by_where_symmetry_allows_them": {"Raman": "7A2", "Raman and infrared": "6A1 + 7B1 + 7B2"}, "mean_electronic_permittivity": 6.12}, "structure": {"cell": {"a": 10.447, "b": 17.592, "c": 4.109}, "sites": [["Sr", "16b", 0.1092, 0.1886, 0], ["C", "8a", 0, 0, 0.2448], ["C", "16b", 0.1037, 0.0438, 0.2431]], "relaxed_in": "r²SCAN", "starting_structure": "a guess, made by putting other elements into another crystal's structure, and relaxing or resizing it with learned potentials"}, "ground_state": {"method": "r²SCAN", "program": "dft", "energy_above_hull_meV_per_atom": 22, "magnetic_order": "none"}, "notes_on_the_results": {"notes": ["Its lines under 50 cm⁻¹ aren't counted among the strongest, in the shares or in the efficiencies. They lie close to the laser's own line, and their areas go nearly as the inverse square of an unsure frequency. As calculated, and in percent of the strongest line above 50 cm⁻¹, the area is 37 at 29 cm⁻¹.", "The line at 274 cm⁻¹ is 90% as strong as the strongest, so a small error could make them change places.", "In the vibration at 143 cm⁻¹, with the largest move of an atom taken as 0.1 Å, the first-order changes of length include −0.05 to +0.06 Å for Sr–C (2.69 to 2.81 Å long, and changing most at 2.73).", "For the three strongest lines above 50 cm⁻¹, the sites with at least 15% of the kinetic energy are: Sr (97%) in the A1 line at 143 cm⁻¹; C2 (85%) in the A1 line at 274 cm⁻¹; C2 (81%) in the A1 line at 253 cm⁻¹. An element's sites are numbered in the structure's order.", "With a least direct gap of only 1.84 eV in r²SCAN, the Raman strengths are rough, and in our test a gap of 1.2 eV gave ZnO the wrong strongest line. They grow fast as a gap narrows, so any error in the gap shows in them, and a laser of 2.33 eV that is near the real gap, or above it, gives other strengths, by resonance.", "Polar modes are given at their transverse frequencies, with only the Raman area that is scattered within about 15 cm⁻¹ of those. Their longitudinal and oblique waves scatter at other frequencies, up to 1755 cm⁻¹, and are left out of the lines, the total and the shares.", "The remaining notes are on the crystal's structure and ground state.", "In a separate calculation of its elastic constants at 0 K, a strain lowered the structure's energy, so it came out mechanically unstable. These values are for it undistorted.", "The crystal lies 22 meV per atom above another structure of this formula, one from our own calculations in space group C2/m."]}, "run_times": {"this_property": ["r²SCAN DFPT Γ-point phonons, permittivity and Born charges with their ground state (10 atoms, 80 k-points, further k-points of its own for the field's response): 31 s on 16 vCPUs (Intel Xeon).", "r²SCAN DFPT Raman tensors and χ⁽²⁾ with their ground state (10 atoms, 81 k-points, further k-points of its own for the field's response): 49 s on 16 vCPUs (AMD EPYC).", "Together these used 21 vCPU-minutes."]}}